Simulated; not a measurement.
{"material": "P4₁2₁2 SiO₂(001) on R-3m RbLaO₂(10-14)", "family": "junctions of semiconductors and insulators", "design": {"substrate": "RbLaO2", "film": "SiO2 P4_12_12", "fit": 1}, "method": "One abrupt interface between two stoichiometric slabs in vacuum, at 0 K, with the film strained to the substrate. Indices are on the axes of each space group's standard setting. Each crystal was relaxed beforehand in r²SCAN+rVV10 in VASP. The learned potential PET-MAD ranked its faces and endings, and with D3 chose the arrangement, and but for magnetic metals and some other magnets set the film's thinning and inner displacements and each slab's far face, which DFT holds as they are. r²SCAN+rVV10 in our DFT code (PAW, 480 eV, dipole correction) relaxed up to 6 Å on each side of the interface, and the same atoms of each slab alone, for up to three pairs of endings. The values are those of the pair with the highest work of separation less the cost of its two cuts, which is the potential's less what the bare slabs gain in DFT. Band edges are those of the unstrained bulk crystals in HSE06, plus any spin–orbit shift from r²SCAN in VASP, lined up by the atoms' potentials in each slab's middle, and followed to the interface along any field there.", "check_against_measurements": {"summary": "The valence offsets were compared with published measurements on 103 pairs, whatever face was measured, and the conduction offsets on 40, many of them derived from measured gaps. They were 0.91 and 0.93 eV off (root mean square). Half of the valence offsets were within 0.38 eV, but 19 missed by over 1 eV, and the worst by 3.9 eV. Sorted afterwards, those with a face that is said to be made neutral by a partly filled plane, or with a warning of a field, did no better than predicting no change, and those with a gap of over 6 eV were about 1.2 eV off. The work and the dipole are unchecked. About a fifth of the library was added after this comparison: most of its magnets, ordered alloys and semimetals, every crystal of over 24 atoms, and those with Pr, Nd or a noble gas.", "properties": {"valence offset": {"bar": "missed, with a mean error in a change of 0.92 eV, against a bar of 0.35 and 1.76 for predicting no change", "least_change_taken_as_resolved": "0.95 eV"}, "conduction offset": {"bar": "missed, with a mean error in a change of 0.70 eV, against a bar of 0.35 and 1.42 for predicting no change", "least_change_taken_as_resolved": "0.95 eV"}}}, "known_limit": "Our DFT code often warns that a k-mesh, which is shifted off Γ, lacks the crystal's symmetry. For 107 bulk crystals with that warning, the HSE06 gaps were within 0.1 eV of VASP's. Its effect on the slabs is untested.", "warnings": ["Nothing tests how far the two crystals would react in time, or whether this interface could be grown. Other faces, endings or oxygen contents can give very different values."], "caution": "Some of these results are doubtful; see the notes after them.", "substrate": {"formula": "RbLaO2", "space_group": "R-3m", "lattice_lengths_A": [3.722, 3.722, 19.47], "face": "(10-14)", "cells_in_the_ending": 1, "outer_planes_before_relaxing": "RbLaO, O at 0.5 Å, RbLaO at 2.8 Å", "on_the_relaxed_bare_face": "each element's outermost atom lies at a depth of 0.0 Å for Rb, 0.1 Å for O and 0.3 Å for La", "hse06_gap_eV": 4.75, "r2scan_rvv10_gap_without_spin_orbit_coupling_eV": 3.78, "spin_orbit_coupling_included": true, "bare_ionisation_energy_eV": 4.5, "bare_electron_affinity_eV": -0.25}, "film": {"formula": "SiO2", "space_group": "P4_12_12", "lattice_lengths_A": [4.954, 4.954, 6.855], "face": "(001)", "cells_in_the_ending": 1, "outer_planes_before_relaxing": "O, Si at 0.4 Å, O at 0.9 Å, O at 1.7 Å", "on_the_relaxed_bare_face": "each element's outermost atom lies at a depth of 0.0 Å for O and 1.4 Å for Si", "note": "The lattice lengths are the unstrained crystal's, and the bare levels the strained film's.", "hse06_gap_eV": 7.56, "r2scan_rvv10_gap_without_spin_orbit_coupling_eV": 6.27, "spin_orbit_coupling_included": false, "bare_ionisation_energy_eV": 11.92, "bare_electron_affinity_eV": 4.36}, "fit": "5 cells of SiO₂(001) on 4 of RbLaO₂(10-14), with [2-10] along [4-40-1], in 115.9 Å² and 277 atoms; the film is strained by −0.6% and −5.0% in the plane and +0.3% along its normal", "values": {"valence_offset_eV": -3.81, "conduction_offset_eV": -1.0, "work_of_separation_J_per_m2": 1.85, "shortest_distance_across_A": 1.57, "interface_dipole_eV": 3.6, "alignment": "staggered (type II), with the lower conduction edge in SiO₂ and the higher valence edge in RbLaO₂"}, "standard_errors": {}, "definitions": {"valence_offset_eV": "The film's valence edge less the substrate's.", "conduction_offset_eV": "The film's conduction edge less the substrate's.", "work_of_separation_J_per_m2": "The energy to part the interface into two relaxed slabs, with the film still strained.", "shortest_distance_across_A": "The shortest distance between an atom of the substrate and one of the film.", "interface_dipole_eV": "How far joining raises the film's levels against the substrate's, from where a common vacuum level puts them."}, "search": ["the learned potential PET-MAD, with D3's dispersion, relaxed 32 placings of 2 pairs of endings, and has a work of separation of 1.95 J/m² for this one", "RbLaO₂ ends, before relaxing and in one cell of its face, in RbLaO, O at 0.5 Å, RbLaO at 2.8 Å", "SiO₂ ends, before relaxing and in one cell of its face, in O, Si at 0.4 Å, O at 0.9 Å, O at 1.7 Å", "SiO₂ is chiral, and the search may have laid it in either hand"], "other_endings": ["in the same DFT with SiO₂ ending in O, Si at 1.3 Å, O at 1.7 Å, O at 2.5 Å, which ranks 1.42 J/m² behind: valence offset −5.71 eV, conduction offset −2.90 eV, dipole +2.29 eV and work of separation 0.40 J/m², with a bare ionisation energy of 12.50 eV for SiO₂ and O–La nearest across (its joined cell's furthest atom, of O, moved 2.61 Å; less sure, for next to no gap in the joined cell, states deep in a bare slab's gap, a rearranged joined cell and a rearranged bare slab)"], "bonding": "shortest distance across 1.57 Å (Si–O, the film's atom first); contacts within 1.17 times their covalent radii and 0.7 Å of both atoms' shortest: Si–O 1.7 per nm² at 1.57–1.60 Å, O–La 3.5 per nm² at 2.46–2.80 Å, O–Rb 3.5 per nm² at 2.57–3.13 Å, Si–Rb 1.7 per nm² at 3.71–3.76 Å", "structure": {"cell_A": [[7.445, 7.784, 0.0], [-7.445, 7.784, 0.0], [0.0, 0.0, 50.4]], "symbols": "O Rb La O O Rb La O O Rb La O O Rb La O O Rb La O O Rb La O O Rb La O O Rb La O O Rb La O O Rb La O O Rb La O O Rb La O O Rb La O O Rb La O O Rb La O O Rb La O O Rb La O O Rb La O O Rb La O O Rb La O O Rb La O O Rb La O O Rb La O O Rb La O O Rb La O O Rb La O O Rb La O O Rb La O O Si O O Si O O Si O O Si O O Si O O Si O O Si O O Si O O Si O O Si O O Si O O Si O O Si O O Si O O Si O O Si O O Si O O Si O O Si O O Si O O Si O O Si O O Si O O Si O O Si O O Si O O Si O O Si O O Si O O Si O O Si O O Si O O Si O O Si O O Si O O Si O O Si O O Si O O Si O O Si O O Si O O Si O O Si O O Si O O Si O O Si O O Si O O Si O O Si O O Si O O Si O O Si O O Si O O Si O O Si O", "substrate_atoms": 112, "positions_from_the_learned_potential_A": [[5.58, 7.28, 7.0], [0.0, 12.69, 6.8], [-0.0, 8.73, 7.12], [-1.86, 10.4, 7.3], [0.0, 9.0, 9.44], [5.59, 6.66, 9.74], [-1.86, 10.63, 9.67], [3.72, 4.4, 9.95], [-1.86, 10.75, 12.16], [0.0, 8.45, 12.4], [0.0, 12.34, 12.4], [5.58, 6.14, 12.63], [-0.0, 12.53, 14.85], [-1.86, 10.23, 15.08], [5.58, 6.34, 15.08], [-3.72, 7.92, 15.32], [5.58, 6.53, 17.53], [0.0, 12.01, 17.77], [0.0, 8.12, 17.77], [-1.86, 9.7, 18.01], [0.03, 8.3, 20.21], [-1.71, 13.75, 20.4], [-1.86, 9.78, 20.54], [-3.69, 11.36, 20.64], [-1.88, 10.09, 22.94], [-4.18, 8.14, 24.3], [3.68, 3.89, 23.03], [-1.98, 13.09, 23.14], [1.86, 7.28, 7.0], [3.73, 4.9, 6.8], [-3.72, 8.73, 7.12], [1.86, 2.61, 7.3], [-3.72, 9.0, 9.44], [1.86, 6.66, 9.74], [1.86, 2.84, 9.67], [0.0, 4.4, 9.95], [1.86, 2.97, 12.16], [-3.72, 8.45, 12.4], [3.72, 4.56, 12.4], [1.86, 6.14, 12.63], [3.72, 4.75, 14.85], [1.86, 2.44, 15.08], [1.86, 6.34, 15.08], [0.0, 0.14, 15.32], [1.86, 6.53, 17.53], [3.72, 4.22, 17.77], [-3.72, 8.12, 17.77], [-5.58, 9.7, 18.01], [-3.66, 8.18, 20.15], [1.71, 5.9, 20.28], [1.87, 1.99, 20.41], [-0.06, 3.61, 20.75], [1.79, 1.95, 22.64], [6.47, 7.83, 24.78], [0.26, 3.57, 23.14], [1.73, 5.3, 22.83], [-5.58, 7.28, 7.0], [-3.72, 4.9, 6.8], [3.72, 8.73, 7.12], [1.86, 10.4, 7.3], [3.72, 9.0, 9.44], [-5.58, 6.66, 9.74], [1.86, 10.63, 9.67], [0.0, 12.18, 9.95], [1.86, 10.75, 12.16], [3.72, 8.45, 12.4], [-3.72, 4.56, 12.4], [-5.58, 6.14, 12.63], [-3.72, 4.75, 14.85], [1.86, 10.23, 15.08], [-5.58, 6.34, 15.08], [0.0, 7.92, 15.32], [-5.58, 6.53, 17.53], [-3.72, 4.22, 17.77], [3.72, 8.12, 17.77], [1.86, 9.7, 18.01], [3.68, 8.32, 20.15], [-5.62, 6.27, 21.14], [1.89, 9.97, 20.56], [0.01, 11.51, 20.85], [1.77, 10.17, 22.99], [0.42, 7.69, 23.6], [-0.19, 11.67, 23.21], [0.94, 13.74, 24.32], [-1.86, 7.28, 7.0], [0.0, 4.9, 6.8], [-0.0, 0.94, 7.12], [-1.86, 2.61, 7.3], [0.0, 1.22, 9.44], [-1.86, 6.66, 9.74], [-1.86, 2.84, 9.67], [-3.72, 4.4, 9.95], [-1.86, 2.97, 12.16], [-0.0, 0.66, 12.4], [-0.0, 4.56, 12.4], [-1.86, 6.14, 12.63], [-0.0, 4.75, 14.85], [-1.86, 2.44, 15.08], [-1.86, 6.34, 15.08], [3.72, 7.92, 15.32], [-1.86, 6.53, 17.53], [0.0, 4.22, 17.77], [-0.0, 0.33, 17.77], [5.58, 9.7, 18.01], [-0.02, 0.46, 20.1], [-1.95, 5.91, 20.68], [-1.87, 2.05, 20.56], [3.75, 11.38, 21.02], [-1.85, 2.08, 22.96], [3.77, 7.33, 22.69], [3.77, 10.85, 23.87], [-1.43, 4.54, 24.7], [1.82, 7.98, 43.6], [2.47, 11.63, 42.85], [-2.1, 2.23, 42.73], [2.98, 10.53, 41.8], [4.4, 9.85, 41.43], [4.18, 8.31, 41.01], [-2.4, 2.82, 40.15], [4.27, 7.32, 39.74], [1.34, 8.58, 39.35], [3.62, 7.96, 38.4], [2.23, 8.66, 38.0], [2.47, 10.2, 37.57], [1.59, 7.9, 36.73], [2.38, 11.19, 36.3], [5.31, 9.93, 35.9], [3.03, 10.57, 34.96], [4.42, 9.86, 34.56], [4.18, 8.33, 34.13], [-2.39, 2.84, 33.29], [4.27, 7.33, 32.87], [1.34, 8.59, 32.47], [3.62, 7.96, 31.53], [2.23, 8.66, 31.13], [2.42, 10.19, 30.65], [1.64, 7.88, 29.83], [2.35, 11.26, 29.45], [-2.06, 2.25, 29.08], [3.04, 10.65, 28.12], [4.44, 9.91, 27.79], [4.12, 8.34, 27.52], [-2.28, 2.77, 26.47], [3.14, 7.77, 26.34], [1.57, 8.2, 26.83], [-1.16, 14.21, 43.6], [-0.5, 2.29, 42.85], [-5.08, 8.46, 42.73], [0.0, 1.19, 41.8], [-6.02, 8.29, 41.43], [-6.24, 6.75, 41.01], [-5.38, 9.05, 40.15], [1.29, 13.55, 39.74], [5.81, 7.02, 39.35], [0.64, 14.18, 38.4], [6.7, 7.11, 38.0], [-0.5, 0.85, 37.57], [6.06, 6.35, 36.73], [-0.6, 1.85, 36.3], [-5.11, 8.38, 35.9], [0.05, 1.23, 34.96], [-6.0, 8.3, 34.56], [-6.25, 6.77, 34.13], [-5.37, 9.06, 33.29], [1.29, 13.56, 32.87], [5.8, 7.03, 32.47], [0.64, 14.18, 31.53], [6.7, 7.11, 31.13], [-0.52, 0.87, 30.77], [-1.36, 14.15, 29.83], [-0.56, 1.8, 29.46], [-5.2, 8.17, 29.05], [-0.07, 0.9, 28.17], [-6.08, 8.08, 27.68], [-6.08, 6.64, 26.94], [-5.57, 9.13, 26.55], [1.58, 13.24, 25.71], [3.38, 8.47, 24.97], [0.33, 3.31, 43.6], [0.98, 6.96, 42.85], [3.86, 5.35, 42.73], [1.49, 5.86, 41.8], [2.91, 5.18, 41.43], [2.69, 3.64, 41.01], [3.56, 5.94, 40.15], [-4.66, 10.44, 39.74], [-0.15, 3.91, 39.35], [2.13, 3.29, 38.4], [0.74, 3.99, 38.0], [0.99, 5.52, 37.57], [0.1, 3.23, 36.73], [0.89, 6.52, 36.3], [3.82, 5.26, 35.9], [1.54, 5.9, 34.96], [2.93, 5.19, 34.56], [2.69, 3.66, 34.13], [3.57, 5.95, 33.29], [-4.66, 10.45, 32.87], [-0.15, 3.92, 32.47], [2.13, 3.29, 31.53], [0.74, 3.99, 31.13], [0.76, 5.55, 30.68], [0.24, 3.17, 29.81], [0.89, 6.53, 29.44], [3.82, 5.39, 29.04], [1.43, 5.73, 28.17], [2.9, 5.2, 27.74], [2.74, 3.65, 27.41], [3.28, 6.13, 26.44], [1.76, 2.95, 26.3], [0.2, 3.42, 26.54], [-2.65, 9.54, 43.6], [-1.99, 13.19, 42.85], [0.88, 11.57, 42.73], [-1.48, 12.08, 41.8], [-0.07, 11.4, 41.43], [-0.29, 9.87, 41.01], [0.58, 12.16, 40.15], [-0.2, 8.88, 39.74], [-3.13, 10.14, 39.35], [-0.85, 9.51, 38.4], [-2.24, 10.22, 38.0], [-1.99, 11.75, 37.57], [-2.88, 9.46, 36.73], [-2.09, 12.75, 36.3], [0.85, 11.49, 35.9], [-1.44, 12.13, 34.96], [-0.05, 11.42, 34.56], [-0.29, 9.89, 34.13], [0.59, 12.18, 33.29], [-0.19, 8.89, 32.87], [-3.13, 10.15, 32.47], [-0.85, 9.51, 31.53], [-2.24, 10.22, 31.13], [-2.0, 11.72, 30.59], [-2.93, 9.46, 29.84], [-2.1, 12.8, 29.4], [0.83, 11.62, 29.01], [-1.46, 12.22, 28.03], [-0.07, 11.5, 27.68], [-0.43, 9.89, 27.51], [0.58, 11.99, 26.31], [0.07, 8.44, 27.18], [2.23, 3.29, 24.86], [-4.14, 4.87, 43.6], [-3.48, 8.52, 42.85], [-0.61, 6.9, 42.73], [-2.97, 7.41, 41.8], [-1.56, 6.73, 41.43], [-1.78, 5.2, 41.01], [-0.91, 7.49, 40.15], [-1.69, 4.21, 39.74], [-4.62, 5.47, 39.35], [-2.34, 4.84, 38.4], [-3.73, 5.55, 38.0], [-3.48, 7.08, 37.57], [-4.37, 4.79, 36.73], [-3.58, 8.08, 36.3], [-0.64, 6.82, 35.9], [-2.93, 7.46, 34.96], [-1.54, 6.75, 34.56], [-1.78, 5.21, 34.13], [-0.9, 7.51, 33.29], [-1.68, 4.22, 32.87], [-4.62, 5.48, 32.47], [-2.34, 4.84, 31.53], [-3.73, 5.55, 31.13], [-3.44, 7.08, 30.7], [-4.37, 4.86, 29.84], [-3.64, 8.06, 29.45], [-0.45, 7.33, 28.67], [-3.02, 7.35, 28.1], [-1.67, 6.69, 27.6], [-1.64, 5.12, 27.38], [-1.04, 7.57, 26.34], [-1.27, 4.03, 26.19], [-4.39, 4.89, 25.51]], "relaxed_positions_A": [[5.58, 7.28, 7.0], [0.0, 12.69, 6.8], [-0.0, 8.73, 7.12], [-1.86, 10.4, 7.3], [0.0, 9.0, 9.44], [5.59, 6.66, 9.74], [-1.86, 10.63, 9.67], [3.72, 4.4, 9.95], [-1.86, 10.75, 12.16], [0.0, 8.45, 12.4], [0.0, 12.34, 12.4], [5.58, 6.14, 12.63], [0.0, 12.53, 14.85], [-1.86, 10.23, 15.08], [5.58, 6.34, 15.08], [-3.72, 7.92, 15.32], [5.58, 6.53, 17.53], [0.0, 12.01, 17.77], [0.0, 8.12, 17.77], [-1.86, 9.7, 18.01], [0.04, 8.34, 20.29], [-1.78, 13.75, 20.39], [-1.88, 9.8, 20.53], [-3.69, 11.42, 20.68], [-1.89, 10.09, 22.99], [-4.08, 8.16, 24.15], [3.66, 3.92, 23.05], [-1.95, 13.13, 23.16], [1.86, 7.28, 7.0], [3.73, 4.9, 6.8], [-3.72, 8.73, 7.12], [1.86, 2.61, 7.3], [-3.72, 9.0, 9.44], [1.86, 6.66, 9.74], [1.86, 2.84, 9.67], [0.0, 4.4, 9.95], [1.86, 2.97, 12.16], [-3.72, 8.45, 12.4], [3.72, 4.56, 12.4], [1.86, 6.14, 12.63], [3.72, 4.75, 14.85], [1.86, 2.44, 15.08], [1.86, 6.34, 15.08], [0.0, 0.14, 15.32], [1.86, 6.53, 17.53], [3.72, 4.22, 17.77], [-3.72, 8.12, 17.77], [-5.58, 9.7, 18.01], [-3.66, 8.22, 20.2], [1.75, 5.92, 20.27], [1.87, 2.03, 20.4], [-0.06, 3.63, 20.75], [1.88, 2.07, 22.65], [6.43, 7.71, 24.62], [0.25, 3.61, 23.13], [1.71, 5.34, 22.84], [-5.58, 7.28, 7.0], [-3.72, 4.9, 6.8], [3.72, 8.73, 7.12], [1.86, 10.4, 7.3], [3.72, 9.0, 9.44], [-5.58, 6.66, 9.74], [1.86, 10.63, 9.67], [0.0, 12.18, 9.95], [1.86, 10.75, 12.16], [3.72, 8.45, 12.4], [-3.72, 4.56, 12.4], [-5.58, 6.14, 12.63], [-3.72, 4.75, 14.85], [1.86, 10.23, 15.08], [-5.58, 6.34, 15.08], [0.0, 7.92, 15.32], [-5.58, 6.53, 17.53], [-3.72, 4.22, 17.77], [3.72, 8.12, 17.77], [1.86, 9.7, 18.01], [3.67, 8.39, 20.19], [-5.64, 6.23, 21.04], [1.86, 9.97, 20.54], [-0.0, 11.53, 20.88], [1.74, 10.12, 23.0], [0.24, 7.77, 23.49], [-0.19, 11.67, 23.22], [1.04, 13.67, 24.37], [-1.86, 7.28, 7.0], [0.0, 4.9, 6.8], [-0.0, 0.94, 7.12], [-1.86, 2.61, 7.3], [0.0, 1.22, 9.44], [-1.86, 6.66, 9.74], [-1.86, 2.84, 9.67], [-3.72, 4.4, 9.95], [-1.86, 2.97, 12.16], [0.0, 0.66, 12.4], [0.0, 4.56, 12.4], [-1.86, 6.14, 12.63], [0.0, 4.75, 14.85], [-1.86, 2.44, 15.08], [-1.86, 6.34, 15.08], [3.72, 7.92, 15.32], [-1.86, 6.53, 17.53], [0.0, 4.22, 17.77], [0.0, 0.33, 17.77], [5.58, 9.7, 18.01], [-0.04, 0.5, 20.16], [-1.91, 5.96, 20.54], [-1.85, 2.05, 20.54], [3.75, 11.46, 21.3], [-1.83, 2.1, 22.98], [3.62, 7.39, 22.71], [3.77, 10.94, 23.69], [-1.34, 4.54, 24.84], [1.83, 7.98, 43.59], [2.49, 11.63, 42.85], [-2.08, 2.23, 42.72], [3.0, 10.53, 41.8], [4.42, 9.85, 41.42], [4.2, 8.31, 41.0], [-2.38, 2.82, 40.14], [4.29, 7.32, 39.73], [1.36, 8.58, 39.34], [3.64, 7.96, 38.4], [2.25, 8.66, 37.99], [2.49, 10.19, 37.56], [1.61, 7.9, 36.73], [2.39, 11.19, 36.3], [5.33, 9.93, 35.9], [3.05, 10.57, 34.96], [4.44, 9.86, 34.56], [4.19, 8.33, 34.12], [-2.37, 2.84, 33.29], [4.29, 7.33, 32.86], [1.35, 8.59, 32.46], [3.64, 7.96, 31.52], [2.25, 8.66, 31.12], [2.44, 10.2, 30.68], [1.63, 7.88, 29.85], [2.36, 11.24, 29.44], [-2.08, 2.22, 29.15], [3.05, 10.64, 28.12], [4.44, 9.87, 27.82], [4.06, 8.32, 27.61], [-2.27, 2.72, 26.54], [3.15, 7.78, 26.36], [1.55, 8.08, 26.77], [-1.14, 14.21, 43.59], [-0.49, 2.29, 42.85], [-5.06, 8.46, 42.72], [0.02, 1.19, 41.8], [-6.01, 8.29, 41.42], [-6.23, 6.75, 41.0], [-5.36, 9.05, 40.14], [1.31, 13.55, 39.73], [5.82, 7.02, 39.34], [0.66, 14.18, 38.4], [6.71, 7.11, 37.99], [-0.49, 0.85, 37.56], [6.07, 6.35, 36.73], [-0.58, 1.85, 36.3], [-5.09, 8.38, 35.9], [0.07, 1.23, 34.96], [-5.99, 8.3, 34.56], [-6.23, 6.77, 34.12], [-5.35, 9.06, 33.29], [1.31, 13.56, 32.86], [5.82, 7.03, 32.46], [0.66, 14.18, 31.52], [6.71, 7.11, 31.12], [-0.5, 0.88, 30.79], [-1.33, 14.14, 29.84], [-0.56, 1.79, 29.46], [-5.17, 8.19, 29.05], [-0.05, 0.89, 28.21], [-6.07, 8.08, 27.68], [-6.12, 6.63, 27.0], [-5.52, 9.12, 26.57], [1.67, 13.25, 25.78], [3.5, 8.5, 25.03], [0.35, 3.31, 43.59], [1.0, 6.96, 42.85], [3.87, 5.35, 42.72], [1.51, 5.86, 41.8], [2.93, 5.18, 41.42], [2.71, 3.64, 41.0], [3.57, 5.93, 40.14], [-4.65, 10.44, 39.73], [-0.13, 3.91, 39.34], [2.15, 3.29, 38.4], [0.76, 3.99, 37.99], [1.0, 5.52, 37.56], [0.12, 3.23, 36.73], [0.9, 6.52, 36.3], [3.84, 5.26, 35.9], [1.56, 5.9, 34.96], [2.95, 5.19, 34.56], [2.7, 3.66, 34.12], [3.58, 5.95, 33.29], [-4.64, 10.45, 32.86], [-0.14, 3.92, 32.46], [2.15, 3.29, 31.52], [0.76, 3.99, 31.12], [0.71, 5.58, 30.69], [0.23, 3.16, 29.84], [0.9, 6.53, 29.42], [3.86, 5.37, 29.04], [1.48, 5.7, 28.21], [2.94, 5.18, 27.73], [2.8, 3.62, 27.45], [3.33, 6.14, 26.48], [1.76, 2.96, 26.35], [0.23, 3.37, 26.73], [-2.63, 9.54, 43.59], [-1.98, 13.19, 42.85], [0.9, 11.57, 42.72], [-1.47, 12.08, 41.8], [-0.05, 11.4, 41.42], [-0.27, 9.87, 41.0], [0.6, 12.16, 40.14], [-0.18, 8.88, 39.73], [-3.11, 10.14, 39.34], [-0.83, 9.51, 38.4], [-2.22, 10.22, 37.99], [-1.98, 11.75, 37.56], [-2.86, 9.46, 36.73], [-2.07, 12.75, 36.3], [0.86, 11.49, 35.9], [-1.42, 12.13, 34.96], [-0.03, 11.42, 34.56], [-0.27, 9.89, 34.12], [0.61, 12.18, 33.29], [-0.18, 8.89, 32.86], [-3.11, 10.15, 32.46], [-0.83, 9.51, 31.52], [-2.22, 10.22, 31.12], [-1.98, 11.74, 30.64], [-2.91, 9.43, 29.87], [-2.06, 12.77, 29.39], [0.83, 11.56, 29.06], [-1.42, 12.17, 28.03], [-0.02, 11.44, 27.68], [-0.35, 9.84, 27.5], [0.67, 11.98, 26.36], [0.07, 8.35, 27.2], [2.17, 3.39, 24.92], [-4.12, 4.87, 43.59], [-3.47, 8.52, 42.85], [-0.59, 6.9, 42.72], [-2.96, 7.41, 41.8], [-1.54, 6.73, 41.42], [-1.76, 5.2, 41.0], [-0.89, 7.49, 40.14], [-1.67, 4.21, 39.73], [-4.6, 5.47, 39.34], [-2.32, 4.84, 38.4], [-3.71, 5.55, 37.99], [-3.47, 7.08, 37.56], [-4.35, 4.79, 36.73], [-3.56, 8.08, 36.3], [-0.63, 6.82, 35.9], [-2.91, 7.46, 34.96], [-1.52, 6.75, 34.56], [-1.76, 5.21, 34.12], [-0.88, 7.51, 33.29], [-1.67, 4.22, 32.86], [-4.6, 5.47, 32.46], [-2.32, 4.84, 31.52], [-3.71, 5.55, 31.12], [-3.42, 7.09, 30.75], [-4.37, 4.83, 29.86], [-3.63, 8.04, 29.46], [-0.41, 7.28, 28.58], [-2.98, 7.32, 28.16], [-1.69, 6.64, 27.54], [-1.58, 5.08, 27.49], [-1.07, 7.55, 26.32], [-1.23, 3.96, 26.29], [-4.26, 5.02, 25.68]], "largest_force_eV_per_A": 0.061}, "notes_on_the_results": {"warnings": ["Alone, the slab of SiO₂ has states deep in its gap, as a face that isn't fully reconstructed does. Its bare levels, the dipole and the work may therefore be far from a real surface's, and so may the line-up where the crystals hardly bond.", "The joined cell has rearranged, moving an atom of O in RbLaO₂ by 1.8 Å and an atom of O in SiO₂ by 2.8 Å, and another search could end elsewhere.", "The crystals have begun to react or mix, and the values include that. These atoms have lost at least half of their shortest bonds to their own crystal, and are bonded to the other: 1 O of RbLaO₂ (from La to Si).", "Alone, the slab of SiO₂ has rearranged, moving an atom of O by 2.7 Å, much as in the joined cell. Its bare levels are that slab's, and the work is measured against it."]}, "run_times": ["structure search with the learned potential PET-MAD and D3 (277 atoms): 1,214 s on 16 vCPUs (AMD EPYC).", "r²SCAN+rVV10 potentials and edges of a bulk crystal in our DFT code, 2 runs (4 to 12 atoms): 4 to 8 s each on 16 vCPUs (AMD EPYC).", "HSE06 band edges of a bulk crystal in our DFT code, 2 runs (4 to 12 atoms): 8 s each on 16 vCPUs (AMD EPYC).", "r²SCAN+rVV10 relaxation of a slab in our DFT code, 5 runs (112 to 277 atoms): 56 to 2,310 s each on 16 vCPUs (AMD EPYC, Intel Xeon).", "r²SCAN+rVV10 single point of a slab in our DFT code, 5 runs (112 to 277 atoms): 32 to 299 s each on 16 vCPUs (AMD EPYC)."]}